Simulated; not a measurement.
{"series": "Selective deposition: HfCpCl₃ [trichloro(cyclopentadienyl)hafnium] on a layer of each inhibitor on bare W(110)", "what_changes": "the inhibitor", "about": "These values are gathered from the members' own records, and the series may have further members that aren't given here. A pair of members is compared in the methods that have both. The methods disagree on it if two put it in opposite orders, each by more than any stated margin, and it's otherwise too close to tell if one is within that margin. Signs are counted likewise. A percentage is null where the mean size is within the margin. Agreement between methods doesn't show that they're right.", "quantities": [{"quantity": "the whole precursor's adsorption energy on the full layer, in eV", "methods_and_checks": ["Plane-wave PAW DFT on slabs in the DFT code. Learned potentials proposed the structures, r²SCAN+rVV10 converged them, and any other method is a single point on those. Energies have no zero-point terms. Each member has the fastest of its searched reactions, by transition-state theory at 250 °C and 10 Pa, so the sort can change along the series. A product can fall back until its by-product leaves, or until a further step uses it up, which is assumed to take a second. An H atom that splits off an arriving molecule on a metal is assumed not to return. The layer is one packing in a small periodic cell, on an ideal slab, and a missing molecule repeats in every cell. A real layer has a range of gaps, and boundaries and dirt, and can spread aside to make room. A co-reactant can also change it, as by hydrolysing a silane's remaining ligands. So these numbers don't say whether a real film grows. No barrier in a layer has been checked against a measurement. Forty cases on layers were searched again, from another seed and with twice the effort. In r²SCAN+rVV10, 76 bound states moved by 0.06 eV on average (5% of the binding), and three were lower by 0.2 to 0.9 eV. 126 reactions' tops moved by 0.15 eV (13% of their mean distance from the gas's level): 12 were lower by 0.2 to 1.3 eV, and 14 higher by 0.2 to 1.0. So the fastest rate at 250 °C moved over a hundredfold on 17 of 75 faces. Both searches share their potentials and their rules for sites, and can miss the same path. These are calculated steps on ideal slabs, and no forecast of whether or where a film grows, even where the methods agree. A rule that we built on such steps called 22 of 50 published cases of selective deposition rightly (44%), where always saying “no selectivity” gets 25."], "members": [{"member": "AcOH [acetic acid]", "r²SCAN+rVV10": -0.58, "rev-vdW-DF2": -0.51, "optB88-vdW": -0.69}, {"member": "Hacac [acetylacetone (enol)]", "r²SCAN+rVV10": -0.57, "rev-vdW-DF2": -0.48, "optB88-vdW": -0.67}, {"member": "SiMe₂(NMe₂)₂ [bis(dimethylamino)dimethylsilane]", "r²SCAN+rVV10": -0.57, "rev-vdW-DF2": -0.48, "optB88-vdW": -0.67}, {"member": "SiMe₃(NMe₂) [(dimethylamino)trimethylsilane]", "r²SCAN+rVV10": -0.54, "rev-vdW-DF2": -0.48, "optB88-vdW": -0.69}, {"member": "aniline", "r²SCAN+rVV10": -0.77, "rev-vdW-DF2": -0.66, "optB88-vdW": -0.86}]}, {"quantity": "the energy of the fastest reaction's top on the full layer, from the reactants, in eV", "methods_and_checks": ["Plane-wave PAW DFT on slabs in the DFT code. Learned potentials proposed the structures, r²SCAN+rVV10 converged them, and any other method is a single point on those. Energies have no zero-point terms. Each member has the fastest of its searched reactions, by transition-state theory at 250 °C and 10 Pa, so the sort can change along the series. A product can fall back until its by-product leaves, or until a further step uses it up, which is assumed to take a second. An H atom that splits off an arriving molecule on a metal is assumed not to return. The layer is one packing in a small periodic cell, on an ideal slab, and a missing molecule repeats in every cell. A real layer has a range of gaps, and boundaries and dirt, and can spread aside to make room. A co-reactant can also change it, as by hydrolysing a silane's remaining ligands. So these numbers don't say whether a real film grows. No barrier in a layer has been checked against a measurement. Forty cases on layers were searched again, from another seed and with twice the effort. In r²SCAN+rVV10, 76 bound states moved by 0.06 eV on average (5% of the binding), and three were lower by 0.2 to 0.9 eV. 126 reactions' tops moved by 0.15 eV (13% of their mean distance from the gas's level): 12 were lower by 0.2 to 1.3 eV, and 14 higher by 0.2 to 1.0. So the fastest rate at 250 °C moved over a hundredfold on 17 of 75 faces. Both searches share their potentials and their rules for sites, and can miss the same path. These are calculated steps on ideal slabs, and no forecast of whether or where a film grows, even where the methods agree. A rule that we built on such steps called 22 of 50 published cases of selective deposition rightly (44%), where always saying “no selectivity” gets 25."], "members": [{"member": "AcOH [acetic acid]", "note": "HfCpCl₃ → Hf(C₅H₅)Cl₂* + Cl*. Somewhere on its path inhibitors have moved across the face, with no barrier calculated for that.", "r²SCAN+rVV10": 1.9, "rev-vdW-DF2": 2.19, "optB88-vdW": 1.93}, {"member": "Hacac [acetylacetone (enol)]", "note": "[C₅H₇O₂]* + HfCpCl₃ → Cl* + [C₅H₇O₂]Hf(C₅H₅)Cl₂*, where the inhibitor's group is in square brackets. Its top is a constrained structure, and no saddle.", "r²SCAN+rVV10": 1.28, "rev-vdW-DF2": 1.44, "optB88-vdW": 1.27}, {"member": "SiMe₂(NMe₂)₂ [bis(dimethylamino)dimethylsilane]", "note": "HfCpCl₃ → C₅H₄Cl₃Hf* + H*, by C–H scission. Somewhere on its path inhibitors have moved across the face, with no barrier calculated for that.", "r²SCAN+rVV10": 0.8, "rev-vdW-DF2": 1.0, "optB88-vdW": 0.86}, {"member": "SiMe₃(NMe₂) [(dimethylamino)trimethylsilane]", "note": "HfCpCl₃ → C₅H₄Cl₃Hf* + H*, by C–H scission. Somewhere on its path inhibitors have moved across the face, with no barrier calculated for that.", "r²SCAN+rVV10": 0.72, "rev-vdW-DF2": 0.95, "optB88-vdW": 0.85}, {"member": "aniline", "note": "[C₆H₆N]* + HfCpCl₃ → Cl* + [C₆H₆N]Hf(C₅H₅)Cl₂*, where the inhibitor's group is in square brackets.", "r²SCAN+rVV10": -0.58, "rev-vdW-DF2": -0.3, "optB88-vdW": -0.41}]}, {"quantity": "the whole precursor's adsorption energy on the layer with one molecule missing, in eV", "methods_and_checks": ["Plane-wave PAW DFT on slabs in the DFT code. Learned potentials proposed the structures, r²SCAN+rVV10 converged them, and any other method is a single point on those. Energies have no zero-point terms. Each member has the fastest of its searched reactions, by transition-state theory at 250 °C and 10 Pa, so the sort can change along the series. A product can fall back until its by-product leaves, or until a further step uses it up, which is assumed to take a second. An H atom that splits off an arriving molecule on a metal is assumed not to return. The layer is one packing in a small periodic cell, on an ideal slab, and a missing molecule repeats in every cell. A real layer has a range of gaps, and boundaries and dirt, and can spread aside to make room. A co-reactant can also change it, as by hydrolysing a silane's remaining ligands. So these numbers don't say whether a real film grows. No barrier in a layer has been checked against a measurement. Forty cases on layers were searched again, from another seed and with twice the effort. In r²SCAN+rVV10, 76 bound states moved by 0.06 eV on average (5% of the binding), and three were lower by 0.2 to 0.9 eV. 126 reactions' tops moved by 0.15 eV (13% of their mean distance from the gas's level): 12 were lower by 0.2 to 1.3 eV, and 14 higher by 0.2 to 1.0. So the fastest rate at 250 °C moved over a hundredfold on 17 of 75 faces. Both searches share their potentials and their rules for sites, and can miss the same path. These are calculated steps on ideal slabs, and no forecast of whether or where a film grows, even where the methods agree. A rule that we built on such steps called 22 of 50 published cases of selective deposition rightly (44%), where always saying “no selectivity” gets 25."], "members": [{"member": "AcOH [acetic acid]", "note": "The full layer's own pose binds less well without the missing molecule.", "r²SCAN+rVV10": -0.42, "rev-vdW-DF2": -0.35, "optB88-vdW": -0.54}, {"member": "Hacac [acetylacetone (enol)]", "r²SCAN+rVV10": -2.55, "rev-vdW-DF2": -2.18, "optB88-vdW": -2.14}, {"member": "SiMe₂(NMe₂)₂ [bis(dimethylamino)dimethylsilane]", "r²SCAN+rVV10": -2.34, "rev-vdW-DF2": -2.0, "optB88-vdW": -1.96}, {"member": "SiMe₃(NMe₂) [(dimethylamino)trimethylsilane]", "r²SCAN+rVV10": -3.17, "rev-vdW-DF2": -2.8, "optB88-vdW": -2.79}, {"member": "aniline", "r²SCAN+rVV10": -1.86, "rev-vdW-DF2": -1.53, "optB88-vdW": -1.52}]}, {"quantity": "the energy of the fastest reaction's top on the layer with one molecule missing, from the reactants, in eV", "methods_and_checks": ["Plane-wave PAW DFT on slabs in the DFT code. Learned potentials proposed the structures, r²SCAN+rVV10 converged them, and any other method is a single point on those. Energies have no zero-point terms. Each member has the fastest of its searched reactions, by transition-state theory at 250 °C and 10 Pa, so the sort can change along the series. A product can fall back until its by-product leaves, or until a further step uses it up, which is assumed to take a second. An H atom that splits off an arriving molecule on a metal is assumed not to return. The layer is one packing in a small periodic cell, on an ideal slab, and a missing molecule repeats in every cell. A real layer has a range of gaps, and boundaries and dirt, and can spread aside to make room. A co-reactant can also change it, as by hydrolysing a silane's remaining ligands. So these numbers don't say whether a real film grows. No barrier in a layer has been checked against a measurement. Forty cases on layers were searched again, from another seed and with twice the effort. In r²SCAN+rVV10, 76 bound states moved by 0.06 eV on average (5% of the binding), and three were lower by 0.2 to 0.9 eV. 126 reactions' tops moved by 0.15 eV (13% of their mean distance from the gas's level): 12 were lower by 0.2 to 1.3 eV, and 14 higher by 0.2 to 1.0. So the fastest rate at 250 °C moved over a hundredfold on 17 of 75 faces. Both searches share their potentials and their rules for sites, and can miss the same path. These are calculated steps on ideal slabs, and no forecast of whether or where a film grows, even where the methods agree. A rule that we built on such steps called 22 of 50 published cases of selective deposition rightly (44%), where always saying “no selectivity” gets 25."], "members": [{"member": "AcOH [acetic acid]", "note": "[C₂H₃O₂]* + HfCpCl₃ → Cl* + [C₂H₃O₂]Hf(C₅H₅)Cl₂*, where the inhibitor's group is in square brackets. Its product has no bond to the surface, and may desorb.", "r²SCAN+rVV10": 1.74, "rev-vdW-DF2": 2.08, "optB88-vdW": 1.8}, {"member": "Hacac [acetylacetone (enol)]", "note": "HfCpCl₃ → Hf(C₅H₅)Cl₂* + Cl*.", "r²SCAN+rVV10": -2.21, "rev-vdW-DF2": -1.84, "optB88-vdW": -1.81}, {"member": "SiMe₂(NMe₂)₂ [bis(dimethylamino)dimethylsilane]", "note": "HfCpCl₃ → its products* (Hf–Cl parted). It's taken to have no barrier, which DFT didn't test."}, {"member": "SiMe₃(NMe₂) [(dimethylamino)trimethylsilane]", "note": "HfCpCl₃ → Hf(C₅H₅)Cl₂* + Cl*. It's taken to have no barrier, which DFT didn't test."}, {"member": "aniline", "note": "No further reaction was searched, since in the learned potential the precursor reacts freely with the face itself. The products of scission of its Hf–Cl bond didn't keep their bonds as DFT relaxed them."}]}]}